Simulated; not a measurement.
{"film": "amorphous In₂O₃ (in cells of 150 atoms)", "defect": "an oxygen vacancy", "series": "Oxygen vacancies in amorphous In₂O₃ (in cells of 150 atoms), from site to site", "method": "Plane-wave PAW DFT in our DFT code, at the one k-point (¼, ¼, ¼) and at the film's own fixed lattice. r²SCAN found the structures, with the middle of a smooth cutoff at 330 eV in the searches and then at 540 eV. HSE06, DD-PBE0 and HISS are single points at those structures, at 510 eV. DD-PBE0 has 1/ε∞ = 0.238 of exact exchange, by the film's calculated ε∞, and HISS is a double range-separated hybrid. An even number of electrons was relaxed without spin, and then tested for a lower magnetic state in r²SCAN, but in the hybrids only at saddles with a narrow gap. \"HSE06, relaxed\" is no single point, but has each structure converged again in HSE06. At each charge DFT relaxed starting structures about the site, and for a full shell that stayed there a learned potential proposed more. The lowest form at the site was taken, which needn't be the lowest in the cell. Where hops were searched, it then settled, step by step, into any lower minimum that it reaches with its electrons kept, either over less than 0.2 eV or, if that minimum is no hop away, by a way no higher than its lowest hop. Values are for the settled form unless they say otherwise. A vacancy lies at that O site of the perfect film which is left over when all O are matched to those by the least movement, so it can move while trapped electrons stay on some of the same metals. An ionised one often settles at another site, and its main level then includes that move. Annealing, which wasn't done, would let an ionised one find lower sites and the glass close up further about it, and so raise its levels. Where no other start held two electrons, some moved metals or an O by 1 to 3 Å to make room for them, and how fast such a form arises is unknown. A hop moves an O or H by over 1.5 Å to another site, or changes what an H is bonded to. It keeps any trapped electrons at every minimum and saddle on its way, and in r²SCAN has a barrier back of at least 0.15 eV. Its barrier is r²SCAN's highest saddle over the start, with no zero-point energy or correction for images. Where it has several, those within 0.1 eV of that one were tested too, and some lower ones, as where its prefactor is large. Its rate adds the waiting time over any of them that lengthens the wait by a quarter or more in some method. An untested one may still be the slowest. A rate is along that one way, and counts no time in any minimum but the start. A hop's end may fall further. A single hop may be undone, so these aren't the activation energies of diffusion. Climbing-image nudged elastic bands (NEBs) ran towards the likeliest neighbouring minima. A saddle was sought at each hump, and any that converged was relaxed down both sides, until saddles, or NEBs with no hump, joined the two ends, or a few rounds had run. The lowest hops found are given, with each sort of end in turn. Rates are from harmonic transition-state theory with quantum modes and no thermal expansion, times Skodje and Truhlar's tunnelling factor for a parabolic barrier. A prefactor is one saddle's rate divided by exp(−barrier/kT), so it includes the zero-point energy, which the barrier leaves out. Every method's rate has r²SCAN's prefactor, in which any other mode within 15 cm⁻¹ of zero counts as 15. The modes are the whole cell's, at the lower cutoff. Structures and charges are r²SCAN's. A metal counts as bonded to O and to H within 2.65 and 2.45 Å for In. A bond to O is broken or made if it passes that by 0.15 Å on both sides. Coordinates are in Å from the O, the vacant site, the H or the middle of two H.", "film's_making": "The film is modelled by 6 cubic and periodic cells of 150 atoms, with no surface and no hydrogen of their own. They're fully oxidised (In at +3), so no cation dopes them, and they have no carriers. A learned potential cooled each from a melt, at 30 K/ps from 1,900 to 700 K, at no pressure. 6 more of this film's cells were dropped for beginning to crystallise. r²SCAN relaxed the cells to zero pressure, though a cube keeps a shear stress, mostly of 1 to 2 GPa, and aged them: it put a vacancy (neutral, and +2) or a proton at each O, or a hydride beside each metal atom, relaxed, undid that and relaxed again, and kept forms that were over 0.04 eV lower with no O–O or metal–metal bond. A wider search can still find lower ones. A sputtered or ALD film isn't made so, and its structure may differ.", "known_errors": "A random sample of defects was repeated, across some tens of amorphous oxides of In or Sn with various other cations. At the same structures, 55 r²SCAN barriers differed in VASP by 0.04 eV (root mean square; 5% of their mean). Against the RPA at the same structures, 227 barriers differed by 14% of their mean in r²SCAN, 8% in HSE06, 7% in DD-PBE0 and 18% in HISS (root mean squares). On average r²SCAN's were 7% lower, and HISS's 7% higher. The following tests are of the same methods in amorphous In–Ga–Zn oxides, and not in this film. At 34 sites r²SCAN's search was repeated with twice the effort and another seed. Of their 50 lowest barriers, 37 stayed within 0.05 eV. The rest moved by a median of 24%, and three several-fold, mostly as the defect began in another form. At the full cutoff and with opposite finite differences, 12 hops' r²SCAN prefactors moved by 0.08 of a decade (root mean square; 20%), but the harmonic approximation itself wasn't tested. Converged again in cells eight times as large, in r²SCAN at the lower cutoff, 61 barriers moved by 0.10 eV (root mean square; 12% of their mean), and most where the defect rearranges the film widely. Nine more had saddles whose filled level lay over r²SCAN's conduction edge or within 0.3 eV of it, and at least four of those ionised. Even with their electrons kept at the defect, the nine fell by 25% on average (17% in HSE06 at those structures), and two by over 75%. ", "lab_check": "Nothing that this method gives for defects in this film has been checked against measurements. Against six measured amorphous oxides with Sn or Mg, HSE06's gaps were on average 31% too narrow, and HISS's and DD-PBE0's 12 and 15% off (root mean squares). What follows is of the same method in oxides of In, Ga and Zn alone. We found no measured barrier or rate that is known to be this defect's, so these values are unchecked. Models of films' anneals and transistors' drift that were built on like calculations have missed their tests against measurements.", "cell": {"atoms": "In60 O90", "side_Å": 12.49, "film's_density_g/cm³": 7.01}, "site": "cell 5, site 123 (In4), an O that was chosen at random, apart from its cell's others", "charges": [{"charge": "+2", "start": {"vacant_O_site_in_the_perfect_film,_which_isn't_the_chosen_one": {"its_metals_(and_how_many_O_each_has)": "In at 2.09 Å (5 O), In at 2.16 Å (6 O), In at 2.27 Å (5 O), In at 2.37 Å (7 O)", "Bader_charge_e": -1.28, "electron's_potential_energy_over_the_mean_at_O_eV": 0.08}}, "search": "36 relaxations at neighbouring places, 65 NEBs and 59 saddles", "hops": [{"hop": "the vacancy moves", "saddles_on_the_way": 1, "film's_change": {"furthest_move": "O by 1.96 Å", "move_over_0.5_Å": "8 O and 4 In", "bonds_broken": "13 In–O", "bonds_made": "11 In–O"}, "saddle": {"its_unstable_mode_moves_most": "O", "moving_O's_metals": "In at 2.06 Å (6 O), In at 2.09 Å (6 O), In at 2.23 Å (5 O)", "atoms_within_3.5_Å_of_the_moving_O_xyz": "O 0.00 0.00 0.00; In -1.32 -1.00 -1.22; In -0.55 0.29 2.00; In 1.86 1.21 -0.17; O 1.36 1.50 1.85; O -0.66 0.43 -2.68; O -1.09 2.34 1.30; In -1.05 2.33 -1.46; O 2.91 -0.45 -0.66; O 0.38 -2.52 -1.84; O -2.22 -1.26 1.86; O 1.05 2.48 -1.67; In 1.91 -2.19 1.50; O 0.61 -1.23 2.99; O -1.91 -2.84 -0.45", "imaginary_wavenumber_cm⁻¹": 101}, "end": {"metals_about_the_emptied_site": "In4"}, "end_over_the_start_eV": {"r²SCAN": -0.73, "HSE06": -1.01, "DD-PBE0": -0.98, "HISS": -1.37, "HSE06, relaxed": -0.99}, "barrier_eV": {"r²SCAN": 0.43, "HSE06": 0.37, "DD-PBE0": 0.38, "HISS": 0.28, "HSE06, relaxed": 0.32}, "barrier's_range_across_methods": {"eV": 0.16, "percent_of_their_mean": 44}, "repeats": [{"method": "Exact exchange with RPA correlation in our DFT code, on r²SCAN's orbitals, with a screening cutoff of 200 eV and at the same k-point and structures. The program warns of so coarse a mesh, but in one InGaZnO₄ cell a 2×2×2 one moved a level and two barriers by under 0.01 eV (about 1% of a barrier).", "barrier_eV": 0.37}], "zero-point_change_eV": 0.01, "rates": {"100 °C": {"prefactor_THz": 22.0, "log10_of_the_rate_per_second": {"r²SCAN": 7.5, "HSE06": 8.3, "DD-PBE0": 8.3, "HISS": 9.6, "HSE06, relaxed": 9.0}, "range_in_decades": 2.1}, "250 °C": {"prefactor_THz": 25.0, "log10_of_the_rate_per_second": {"r²SCAN": 9.2, "HSE06": 9.8, "DD-PBE0": 9.8, "HISS": 10.7, "HSE06, relaxed": 10.3}, "range_in_decades": 1.5}, "400 °C": {"prefactor_THz": 27.0, "log10_of_the_rate_per_second": {"r²SCAN": 10.2, "HSE06": 10.7, "DD-PBE0": 10.6, "HISS": 11.4, "HSE06, relaxed": 11.0}, "range_in_decades": 1.2}}}, {"hop": "the vacancy moves", "saddles_on_the_way": 1, "at_the_highest": "a rearrangement on the way", "film's_change": {"furthest_move": "O by 2.43 Å", "move_over_0.5_Å": "6 O and 2 In", "bonds_broken": "9 In–O", "bonds_made": "8 In–O"}, "saddle": {"its_unstable_mode_moves_most": "O", "moving_O's_metals": "In at 2.07 Å (5 O), In at 2.16 Å (6 O), In at 2.43 Å (5 O), In at 2.61 Å (5 O)", "atoms_within_3.5_Å_of_the_moving_O_xyz": "O 0.00 0.00 0.00; In -1.32 -1.03 -1.21; In 2.15 0.08 0.26; In -0.57 2.19 0.90; O -1.28 0.63 2.18; In 0.01 -0.93 2.44; O 1.62 2.10 1.06; O 0.33 -2.26 -1.91; O 2.01 -0.54 2.32; O -0.05 3.00 -1.01; O -3.15 -0.02 -0.34; O 2.69 1.12 -1.47; O -0.02 -2.87 1.60; O 2.76 -1.88 -0.32"}, "end": {"metals_about_the_emptied_site": "In4"}, "end_over_the_start_eV": {"r²SCAN": 0.31, "HSE06": 0.18, "DD-PBE0": 0.19, "HISS": 0.01, "HSE06, relaxed": 0.2}, "barrier_eV": {"r²SCAN": 0.52, "HSE06": 0.34, "DD-PBE0": 0.35, "HISS": 0.15, "HSE06, relaxed": 0.34}, "barrier's_range_across_methods": {"eV": 0.37, "percent_of_their_mean": 110}, "notes": ["It has no rates, as the start or the saddle has another imaginary mode, or the saddle none."]}, {"hop": "the vacancy moves", "saddles_on_the_way": 2, "at_the_highest": "a rearrangement on the way", "film's_change": {"furthest_move": "O by 2.26 Å", "move_over_0.5_Å": "3 O", "bonds_broken": "8 In–O", "bonds_made": "5 In–O"}, "saddle": {"its_unstable_mode_moves_most": "O", "moving_O's_metals": "In at 2.03 Å (5 O), In at 2.06 Å (5 O), In at 2.12 Å (5 O)", "atoms_within_3.5_Å_of_the_moving_O_xyz": "O 0.00 0.00 0.00; In -1.64 -0.44 -1.11; In 0.37 1.66 1.16; In 1.68 -1.24 -0.35; O 0.84 -2.28 1.17; O -1.40 1.79 -1.52; In -1.15 -2.18 1.68; O 2.43 1.13 1.39; O -1.50 -2.57 -0.53; O 1.72 -0.91 -2.42; O 1.04 2.99 -0.27; In 0.79 2.20 -2.16; O -1.52 2.57 1.59; O -1.52 -0.49 3.00", "imaginary_wavenumber_cm⁻¹": 86}, "end": {"metals_about_the_emptied_site": "In4"}, "end_over_the_start_eV": {"r²SCAN": 0.37, "HSE06": 0.21, "DD-PBE0": 0.22, "HISS": 0.04, "HSE06, relaxed": 0.22}, "barrier_eV": {"r²SCAN": 0.64, "HSE06": 0.44, "DD-PBE0": 0.45, "HISS": 0.25, "HSE06, relaxed": 0.46}, "barrier's_range_across_methods": {"eV": 0.38, "percent_of_their_mean": 86}, "zero-point_change_eV": 0.06, "other_saddles_that_slow_it": [{"over_r²SCAN's_highest_eV": {"r²SCAN": -0.16, "HSE06": -0.05, "DD-PBE0": -0.06, "HISS": 0.09}, "imaginary_wavenumber_cm⁻¹": 92, "zero-point_change_eV": 0.02, "prefactor_THz": {"100 °C": 0.74, "250 °C": 0.84, "400 °C": 0.89}}], "rates": {"100 °C": {"prefactor_THz": 0.19, "log10_of_the_rate_per_second": {"r²SCAN": 2.7, "HSE06": 5.3, "DD-PBE0": 5.1, "HISS": 7.2, "HSE06, relaxed": 5.1}, "range_in_decades": 4.5}, "250 °C": {"prefactor_THz": 0.25, "log10_of_the_rate_per_second": {"r²SCAN": 5.3, "HSE06": 7.1, "DD-PBE0": 7.0, "HISS": 8.5, "HSE06, relaxed": 7.0}, "range_in_decades": 3.2}, "400 °C": {"prefactor_THz": 0.29, "log10_of_the_rate_per_second": {"r²SCAN": 6.7, "HSE06": 8.1, "DD-PBE0": 8.0, "HISS": 9.2, "HSE06, relaxed": 8.0}, "range_in_decades": 2.5}}, "notes": ["Its rates count the other saddle given too, while the barrier and the prefactor beside them are those of r²SCAN's highest alone. A height over it is from single points at both saddles, as the search left them, with spin tested only at a narrow gap. Relaxed HSE06 takes HSE06's."]}], "notes": ["The search also has a saddle that r²SCAN converged from a structure to which HSE06 had carried a higher one."]}], "note_on_the_runs": "A run of rough relaxations has up to four, with the time of all and the steps of the longest.", "run_times": ["rough r²SCAN relaxations of a search, in our DFT code, 18 runs (149 atoms): 179 to 1,400 s each on 4 vCPUs (AMD EPYC, Intel Xeon).", "rough r²SCAN bands, with their saddles and descents, in our DFT code, 72 runs (149 atoms): 143 to 3,450 s each on 4 vCPUs (AMD EPYC, Intel Xeon).", "r²SCAN saddle search and single point, in our DFT code, 4 runs (149 atoms): 196 to 401 s each on 8 vCPUs (AMD EPYC, Intel Xeon).", "HSE06 saddle search and single point, in our DFT code, 4 runs (149 atoms): 24 to 55 s each on one H100.", "a rough r²SCAN saddle and its descents, in our DFT code (149 atoms): 203 s on 4 vCPUs (AMD EPYC).", "single points in HSE06, DD-PBE0, HISS, with the search for lower states, in our DFT code, 6 runs (149 atoms): 32 to 53 s each on one H100.", "r²SCAN relaxation and single point, in our DFT code, 4 runs (149 atoms): 141 to 344 s each on 8 vCPUs (AMD EPYC, Intel Xeon).", "HSE06 relaxation and single point, in our DFT code, 3 runs (149 atoms): 19 to 20 s each on one H100.", "the whole cell's rough r²SCAN force constants, by finite differences, in our DFT code, 5 runs (149 atoms): 117 to 151 s each on one H100.", "single point with r²SCAN, then the RPA, in our DFT code, 2 runs (149 atoms): 72 to 73 s each on one H100.", "single points in r²SCAN, HSE06, DD-PBE0, HISS, with the search for lower states, in our DFT code, 2 runs (149 atoms): 37 to 43 s each on one H100."]}